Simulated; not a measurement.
{"subject": "a clean grain boundary", "material": "WC (WC type)", "boundary": "Σ13 (31-40) twin boundary", "method": "Plane-wave PAW DFT in our DFT code, at 0 K, without vibrations or spin–orbit coupling. The cell is a periodic bicrystal of 68 atoms, with two equivalent boundaries about 12 Å apart. r²SCAN relaxed its atoms (to 0.01 eV/Å, from a shaken start in place of the program's test for saddles) and its third vector, with the other two held at r²SCAN's bulk lattice. The boundary's energy is the bicrystal's excess over the perfect crystal, on the same k-points in the plane. The work of separation is the energy to part one boundary into two faces in the same repeat, so it has no plastic work and no larger reconstruction. The faces are as the cut leaves them, and may keep part of the boundary. r²SCAN relaxed the faces on a coarser mesh, and their energy is on the bicrystal's. The values in PBEsol and RPBE are single points on r²SCAN's structures, scaled evenly to each method's own bulk volume. The bicrystal's mesh has 104 k-points, a Gaussian smearing of 0.15 eV is extrapolated to none, and the smooth cutoff's middle is 450 eV in r²SCAN, 450 eV in PBEsol and 450 eV in RPBE. The search for lower electronic states was on for these energies.", "search": "Potentials only proposed the structures. 1,445 trials, many with annealing, varied the grains' slide and the boundary's number of atoms, in repeats of up to 2 coincidence cells, at the crystal's own composition. Most ran on the learned potential NEP89, and the learned potential PET-MAD ranked the best. The first two searches, which were independent, ended on the same energy. r²SCAN relaxed 3 candidates, and this is the lowest that ended soundly, or the simplest within 0.003 J/m² plus 0.7% of it. The cut is the weakest that the potential found among 51 flat and wavy ones.", "lab_check": "Our energies of conducting compounds' boundaries have no lab check, as we found no usable measurement.", "our_tests": "These are of samples from all our crystals. Of 62 boundaries searched again, about three times as long and from other seeds, 4 fell by 3 to 5% in energy and no other by over 1%. In 30, grains 1.7 times as thick changed the energy by 1.3% on average (at most 6.5%), and the excess volume by 0.03 Å (10% of its mean). Relaxing 13 again, with no symmetry and the program's own tolerances and test for saddles, left 12 within 0.5%, while one grain of the other transformed. On six, VASP's r²SCAN was within 3% of our DFT code's in the work of separation, and in the energy within 4%, or 0.003 J/m² for a twin of 0.02.", "doubts": ["Its work of separation is an upper bound, as a larger repeat or a further search may find a weaker cut."], "geometry": {"relation": "The upper grain is the lower one turned by 180° about the boundary's normal.", "disorientation_deg": 27.8, "lower_grain's_directions": {"x": "[0001]", "y": "[5-720]"}, "r²SCAN_lattice_constants_A": [2.913, 2.913, 2.836], "in_series": ["twins by 180° on planes through [0001], at 32.2° (twice the plane's angle to (11-20))", "twins by 180° about the boundary's normal"]}, "boundary_energy_J_m2": {"r²SCAN": 3.315, "PBEsol": 3.31, "RPBE": 3.033}, "work_of_separation_J_m2": {"r²SCAN": 4.86, "PBEsol": 5.1, "RPBE": 4.1}, "agreement": "The methods agree on the sign of the boundary's energy, and span 9% of r²SCAN's value. The methods agree on the sign of the work of separation, and span 21% of r²SCAN's value.", "r²SCAN_plain_faces": {"about": "r²SCAN relaxed the perfect crystal's slab, 14 Å thick or more and in its smallest repeat, at the flat cut on this plane that the potential found weakest. Where the grains' planes differ, it's the mean of their two slabs. The work to those faces is the work of that cleaving less the boundary's energy.", "work_of_cleaving_the_perfect_crystal_J_m2": 8.17, "work_of_separation_to_those_faces_J_m2": 4.86}, "r²SCAN_form": {"about": "A bond joins unlike atoms within 2.75 Å, so any between like atoms go uncounted. An atom is disturbed if its nearest shells, of twelve or more atoms, lie, as a root mean square, over a tenth of the shortest bond from their places in either grain. A hole's radius is the distance from its middle to the nearest nucleus. Counts are for one boundary.", "excess_volume_A3_per_A2": 0.16, "repeat_in_coincidence_cells": 1, "repeat's_area_A2": 29.8, "the_boundary's_plane_is": "no mirror or glide plane", "disturbed_atoms_per_nm2": 53.7, "net_bonds_missing_per_nm2": 10.1, "bonds_cut_in_separation_per_nm2": 16.8, "shortest_distances_A": {"bicrystal": {"C–C": 2.56, "C–W": 2.02, "W–W": 2.81}, "bulk": {"C–C": 2.84, "C–W": 2.2, "W–W": 2.84}}, "roomiest_hole's_radius_A": {"bicrystal": 2.01, "bulk": 1.82}}, "r²SCAN_sites": {"about": "The 12 most disturbed of the boundary's unlike sites, and then the bulk's.", "columns": ["element", "height_over_the_boundary_A", "in_each_repeat", "bonds", "shortest_bond_A", "mean_bond_A", "voronoi_volume_A3", "bader_charge_e"], "rows": [["C", 0.84, 1, 5, 2.11, 2.2, 10.9, -1.3], ["W", -0.65, 1, 4, 2.12, 2.15, 12.2, 1.04], ["C", -0.17, 1, 5, 2.12, 2.16, 11.3, -1.39], ["W", 0.35, 1, 6, 2.02, 2.16, 10.0, 1.54], ["C", -1.26, 1, 5, 2.02, 2.07, 9.3, -1.36], ["C", -1.38, 1, 6, 2.21, 2.29, 12.0, -1.44], ["W", 0.85, 1, 5, 2.18, 2.27, 12.7, 1.15], ["W", 1.72, 1, 5, 2.14, 2.17, 10.8, 1.29], ["W", -2.13, 1, 6, 2.09, 2.16, 10.0, 1.47], ["W", -1.31, 1, 7, 2.09, 2.21, 9.6, 1.76], ["C", 1.41, 1, 6, 2.17, 2.19, 10.4, -1.49], ["C", 2.13, 1, 6, 2.17, 2.2, 10.3, -1.48], ["W", "bulk", null, 6, 2.2, 2.2, 10.4, 1.49], ["C", "bulk", null, 6, 2.2, 2.2, 10.4, -1.49]]}, "r²SCAN_other_forms": [{"repeat_in_coincidence_cells": 1, "boundary_energy_J_m2": 3.348, "excess_volume_A3_per_A2": 0.22}, {"repeat_in_coincidence_cells": 1, "boundary_energy_J_m2": 3.787, "excess_volume_A3_per_A2": 0.18}], "r²SCAN_structure": {"about": "The relaxed bicrystal, in Cartesian Å. One boundary lies at z = 12.06, and the other at about 0.", "cell": [[2.836, 0.0, 0.0], [0.0, 10.502, 0.0], [0.0, 0.0, 24.113]], "atoms": ["W 2.13 9.25 0.35", "C 0.71 0.29 0.84", "W 2.13 6.45 0.85", "C 0.71 8.01 1.41", "W 2.13 3.74 1.72", "C 0.71 5.33 2.13", "W 2.13 0.85 2.31", "C 0.71 2.49 2.80", "W 2.13 8.49 3.07", "C 0.71 10.13 3.50", "W 2.13 5.72 3.79", "C 0.71 7.31 4.24", "W 2.13 2.90 4.46", "C 0.71 4.51 4.96", "W 2.13 0.06 5.12", "C 0.71 1.68 5.60", "W 2.13 7.73 5.86", "C 0.71 9.34 6.28", "W 2.13 4.90 6.61", "C 0.71 6.52 7.04", "W 2.13 2.10 7.23", "C 0.71 3.70 7.81", "W 2.13 9.75 7.91", "C 0.71 0.87 8.30", "W 2.13 6.93 8.65", "C 0.71 8.54 9.10", "W 2.13 4.07 9.51", "C 0.71 5.71 9.85", "W 2.13 1.29 9.92", "C 0.71 2.81 10.67", "W 2.13 9.00 10.75", "C 0.71 0.03 10.80", "W 2.13 6.27 11.41", "C 0.71 7.78 11.89", "W 0.71 1.25 12.40", "C 2.13 10.21 12.90", "W 0.71 4.06 12.91", "C 2.13 2.49 13.47", "W 0.71 6.77 13.78", "C 2.13 5.18 14.19", "W 0.71 9.65 14.36", "C 2.13 8.01 14.85", "W 0.71 2.01 15.12", "C 2.13 0.37 15.55", "W 0.71 4.78 15.84", "C 2.13 3.19 16.30", "W 0.71 7.60 16.52", "C 2.13 5.99 17.02", "W 0.71 10.45 17.18", "C 2.13 8.83 17.65", "W 0.71 2.78 17.91", "C 2.13 1.16 18.34", "W 0.71 5.60 18.67", "C 2.13 3.98 19.10", "W 0.71 8.41 19.29", "C 2.13 6.80 19.87", "W 0.71 0.75 19.96", "C 2.13 9.63 20.36", "W 0.71 3.57 20.71", "C 2.13 1.96 21.16", "W 0.71 6.43 21.57", "C 2.13 4.79 21.90", "W 0.71 9.21 21.98", "C 2.13 7.69 22.73", "W 0.71 1.50 22.80", "C 2.13 10.47 22.85", "W 0.71 4.23 23.46", "C 2.13 2.73 23.94"]}, "notes_on_the_results": {"doubts": ["In r²SCAN the cleaved cell is spin-polarised."]}, "run_times": ["search for the boundary's low forms, on the learned potential NEP89 (in LAMMPS) and the learned potential PET-MAD, 2 runs: 808 to 827 s each on 16 vCPUs (AMD EPYC).", "r²SCAN relaxation of the bulk, in our DFT code (2 atoms): 23 s on 16 vCPUs (AMD EPYC).", "r²SCAN relaxation of one form of the boundary, with single points of it and of the perfect crystal, in our DFT code, 3 runs (68 atoms): 192 to 202 s each on 16 vCPUs (Intel Xeon).", "r²SCAN single points of the bicrystal and the perfect crystal, in our DFT code (68 atoms): 798 s on 16 vCPUs (Intel Xeon).", "search for the weakest cut, on the learned potential PET-MAD (68 atoms): 72 s on 16 vCPUs (AMD EPYC).", "r²SCAN relaxation and single point of the cleaved cell, in our DFT code (68 atoms): 2,350 s on 16 vCPUs (AMD EPYC).", "PBEsol relaxation of the bulk, in our DFT code (2 atoms): 26 s on 16 vCPUs (AMD EPYC).", "PBEsol single points of the bicrystal and the perfect crystal, in our DFT code (68 atoms): 17 s on one H100.", "PBEsol single point of the cleaved cell, in our DFT code (68 atoms): 26 s on one H100.", "RPBE relaxation of the bulk, in our DFT code (2 atoms): 22 s on 16 vCPUs (AMD EPYC).", "RPBE single points of the bicrystal and the perfect crystal, in our DFT code (68 atoms): 18 s on one H100.", "RPBE single point of the cleaved cell, in our DFT code (68 atoms): 22 s on one H100.", "r²SCAN single points of the bicrystal and the perfect crystal, in our DFT code, 2 runs (68 atoms): 26 to 28 s each on one H100.", "search for the perfect crystal's weakest flat cut, on the learned potential PET-MAD (42 atoms): 29 s on 8 vCPUs (Intel Xeon).", "r²SCAN relaxation and single point of the cleaved cell, in our DFT code (42 atoms): 47 s on one H100."]}